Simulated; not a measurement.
{"series": "The clean faces of NiSi2 in Fm-3m (225)", "what_changes": "the face and its ending", "about": "These values are gathered from the members' own records, and the series may have further members that aren't given here. A pair of members is compared in the methods that have both. The methods disagree on it if two put it in opposite orders, each by more than any stated margin, and it's otherwise too close to tell if one is within that margin. Signs are counted likewise. A percentage is null where the mean size is within the margin. Agreement between methods doesn't show that they're right.", "quantities": [{"quantity": "the surface energy, in J/m²", "methods_and_checks": ["Plane-wave PAW DFT, with no Hubbard U or spin–orbit coupling. rev-vdW-DF2 made the structures, and the other functionals are single points on those. Each energy had a search for lower electronic states, and is extrapolated to no smearing. optB88-vdW is close kin to rev-vdW-DF2, so their agreement shows little, and RPBE has no dispersion, which leaves layered and molecular crystals strained or unbound. Each slab is at least 12 Å thick, with the same ending on both sides and its middle held, and was shaken and relaxed in the face's smallest cell, so no larger reconstruction was searched. optB88-vdW and RPBE have spin on a slab only where rev-vdW-DF2 found a moment. Only up to nine faces with the smallest cells were tried, and none whose two sides can't be alike. Surface energies are at the middle of the range of chemical potentials, whose limits are where the film lies beside its neighbours among the solids that were calculated, by each functional's static energies. The indices are those of a cell with sides of 5.437, 5.437 and 5.437 Å. These surface energies and work functions haven't been checked against measurements."], "members": [{"member": "(111), ending 1, whose outer planes as cut, with their depths in Å, are Si 0.0; Ni 0.8; Si 1.6; Si 3.1", "rev-vdW-DF2": 1.21, "r²SCAN+rVV10": 1.38, "optB88-vdW": 1.1, "RPBE": 0.88}, {"member": "(110), whose outer planes as cut, with their depths in Å, are NiSi2 0.0; NiSi2 1.9; NiSi2 3.8; NiSi2 5.8", "rev-vdW-DF2": 1.28, "r²SCAN+rVV10": 1.5, "optB88-vdW": 1.15, "RPBE": 0.93}, {"member": "(331), ending 1, whose outer planes as cut, with their depths in Å, are Si 0.0; Ni 0.3; Si 0.6; Si 1.2", "rev-vdW-DF2": 1.32, "r²SCAN+rVV10": 1.52, "optB88-vdW": 1.19, "RPBE": 0.97}, {"member": "(210), ending 2, whose outer planes as cut, with their depths in Å, are Si2 0.0; Ni 0.6; Si2 1.2; Ni 1.8", "rev-vdW-DF2": 1.36, "r²SCAN+rVV10": 1.63, "optB88-vdW": 1.24, "RPBE": 1.04}, {"member": "(311), ending 1, whose outer planes as cut, with their depths in Å, are Si 0.0; Ni 0.4; Si 0.8; Si 1.6", "rev-vdW-DF2": 1.41, "r²SCAN+rVV10": 1.66, "optB88-vdW": 1.27, "RPBE": 1.07}, {"member": "(221), ending 2, whose outer planes as cut, with their depths in Å, are Si2 0.0; Ni 0.5; Si2 0.9; Ni 1.4", "rev-vdW-DF2": 1.41, "r²SCAN+rVV10": 1.67, "optB88-vdW": 1.28, "RPBE": 1.08}, {"member": "(211), whose outer planes as cut, with their depths in Å, are NiSi2 0.0; NiSi2 1.1; NiSi2 2.2; NiSi2 3.3", "rev-vdW-DF2": 1.43, "r²SCAN+rVV10": 1.66, "optB88-vdW": 1.29, "RPBE": 1.09}, {"member": "(331), ending 3, whose outer planes as cut, with their depths in Å, are Si 0.0; Si 0.6; Ni 0.9; Si 1.2", "rev-vdW-DF2": 1.44, "r²SCAN+rVV10": 1.72, "optB88-vdW": 1.3, "RPBE": 1.11}, {"member": "(221), ending 1, whose outer planes as cut, with their depths in Å, are Ni 0.0; Si2 0.5; Ni 0.9; Si2 1.4", "rev-vdW-DF2": 1.49, "r²SCAN+rVV10": 1.72, "optB88-vdW": 1.32, "RPBE": 1.11}, {"member": "(310), whose outer planes as cut, with their depths in Å, are NiSi2 0.0; NiSi2 0.9; NiSi2 1.7; NiSi2 2.6", "rev-vdW-DF2": 1.49, "r²SCAN+rVV10": 1.72, "optB88-vdW": 1.34, "RPBE": 1.15}, {"member": "(111), ending 3, whose outer planes as cut, with their depths in Å, are Si 0.0; Si 1.6; Ni 2.4; Si 3.1", "rev-vdW-DF2": 1.51, "r²SCAN+rVV10": 1.91, "optB88-vdW": 1.38, "RPBE": 1.23}, {"member": "(311), ending 3, whose outer planes as cut, with their depths in Å, are Si 0.0; Si 0.8; Ni 1.2; Si 1.6", "rev-vdW-DF2": 1.54, "r²SCAN+rVV10": 1.83, "optB88-vdW": 1.45, "RPBE": 1.24}, {"member": "(331), ending 2, whose outer planes as cut, with their depths in Å, are Ni 0.0; Si 0.3; Si 0.9; Ni 1.2", "rev-vdW-DF2": 1.56, "r²SCAN+rVV10": 1.8, "optB88-vdW": 1.37, "RPBE": 1.17}, {"member": "(100), ending 2, whose outer planes as cut, with their depths in Å, are Si2 0.0; Ni 1.4; Si2 2.7; Ni 4.1", "rev-vdW-DF2": 1.57, "r²SCAN+rVV10": 1.88, "optB88-vdW": 1.51, "RPBE": 1.32}, {"member": "(210), ending 1, whose outer planes as cut, with their depths in Å, are Ni 0.0; Si2 0.6; Ni 1.2; Si2 1.8", "rev-vdW-DF2": 1.58, "r²SCAN+rVV10": 1.79, "optB88-vdW": 1.41, "RPBE": 1.19}, {"member": "(311), ending 2, whose outer planes as cut, with their depths in Å, are Ni 0.0; Si 0.4; Si 1.2; Ni 1.6", "rev-vdW-DF2": 1.79, "r²SCAN+rVV10": 2.01, "optB88-vdW": 1.62, "RPBE": 1.4}, {"member": "(100), ending 1, whose outer planes as cut, with their depths in Å, are Ni 0.0; Si2 1.4; Ni 2.7; Si2 4.1", "rev-vdW-DF2": 1.87, "r²SCAN+rVV10": 2.09, "optB88-vdW": 1.68, "RPBE": 1.44}, {"member": "(111), ending 2, whose outer planes as cut, with their depths in Å, are Ni 0.0; Si 0.8; Si 2.4; Ni 3.1", "rev-vdW-DF2": 2.04, "r²SCAN+rVV10": 2.34, "optB88-vdW": 1.79, "RPBE": 1.6}], "agreement": {"margin": 0.03, "all methods": {"on_each_member's_sign": {"agree": 18, "disagree": 0}, "on_each_pair's_order": {"agree": 126, "disagree": 4, "too_close_to_tell": 23}}, "r²SCAN+rVV10 against rev-vdW-DF2": {"on_each_member's_sign": {"agree": 18, "disagree": 0}, "on_each_pair's_order": {"agree": 129, "disagree": 3, "too_close_to_tell": 21}, "mean_difference": 0.252, "mean_absolute_difference_as_percent_of_the_mean_size": 16.6, "mean_absolute_difference_in_changes_between_members_as_percent_of_their_mean_size": 24.8}, "optB88-vdW against rev-vdW-DF2": {"on_each_member's_sign": {"agree": 18, "disagree": 0}, "on_each_pair's_order": {"agree": 131, "disagree": 1, "too_close_to_tell": 21}, "mean_difference": -0.145, "mean_absolute_difference_as_percent_of_the_mean_size": 9.6, "mean_absolute_difference_in_changes_between_members_as_percent_of_their_mean_size": 20.4}, "RPBE against rev-vdW-DF2": {"on_each_member's_sign": {"agree": 18, "disagree": 0}, "on_each_pair's_order": {"agree": 130, "disagree": 3, "too_close_to_tell": 20}, "mean_difference": -0.349, "mean_absolute_difference_as_percent_of_the_mean_size": 23.0, "mean_absolute_difference_in_changes_between_members_as_percent_of_their_mean_size": 24.3}}}]}